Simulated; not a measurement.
{"property": "segregation of a dopant, solute or vacancy to a planar fault", "host": "C", "host_structure": "diamond-cubic", "fault": "coherent twin boundary on (1 1 1)", "guest": "interstitial Cu, at a charge of +1", "series": ["Interstitials at the coherent twin boundary on (1 1 1) in diamond-cubic C"], "definition": "A segregation energy is that of the cell with the guest at a site, less that with it at the reference, 8.1 Å from the fault's middle. A negative one means that the fault binds the guest. The cell has a uniform background of opposite charge, and no free carriers. The record is for this charge alone, which needn't be the stable one.", "method": "r²SCAN, with plane waves and PAW, in a fixed periodic cell of 432 sites, in which the faults lie 19 Å apart and the guest 8.7 Å from its images. The learned potential PET-MAD, which knows no charge, relaxed 25 starts, in the empty spheres and bonds near the fault and far from it. r²SCAN relaxed every atom from 16 starts, among them the potential's lowest forms, shaken and without symmetry. The plane waves faded out smoothly about a cutoff of 450 eV, with Gaussian smearing of 0.01 eV, and energies are taken to zero width. The k-mesh was 3×3×1, shifted off Γ. The DFT code's search for lower electronic states ran on each final structure, and included magnetic ones. HSE06 and PBEsol repeated the main sites as single points on r²SCAN's structures, at 390 and 390 eV. The structures were scaled by 0.998 for PBEsol, which brings the pure host to that functional's own volume. There is no spin–orbit coupling, and no vibration or temperature. Neighbours are listed out to 1.88 Å, or to 1.22 times the nearest one's distance if that is more.", "known_errors": "No segregation energy has been checked against a measurement. Wider or longer cells moved ten guests' energies by 0.003 eV (3%) on average, and at most by 0.019. A search with about three times the starts, and harder shakes, changed one of 32 cases drawn at random by over 0.01 eV: an interstitial H, by 0.08. None of those guests had a lone pair.", "segregation_energy_on_the_lowest_site_found_in_the_fault's_own_layers_eV": {"r2SCAN": -1.151, "HSE06": -1.259, "PBEsol": -1.123}, "agreement": "The methods agree on the sign. They span 0.136, or 12% of their mean size.", "sites": [{"height_ang": 0.0, "segregation_energy_eV": {"r2SCAN": -1.151, "HSE06": -1.259, "PBEsol": -1.123}, "r2SCAN": {"neighbours_ang": "6 C at 1.801, 6 C at 2.058", "bader_charge_e": 0.87, "gap_on_a_mesh_that_misses_the_band_edges_eV": 3.39}}, {"height_ang": 0.77, "segregation_energy_eV": {"r2SCAN": -0.345}, "r2SCAN": {"neighbours_ang": "3 C at 1.719, 3 C at 1.778", "bader_charge_e": 0.81, "gap_on_a_mesh_that_misses_the_band_edges_eV": 1.78}}, {"height_ang": 1.93, "segregation_energy_eV": {"r2SCAN": 0.071}, "r2SCAN": {"neighbours_ang": "1 C at 1.702, 2 C at 1.728, 2 C at 1.828, 1 C at 1.831, 1 C at 1.899, 1 C at 1.971, 2 C at 2.035", "bader_charge_e": 0.82, "gap_on_a_mesh_that_misses_the_band_edges_eV": 3.03}}, {"height_ang": -2.05, "segregation_energy_eV": {"r2SCAN": 0.012}, "r2SCAN": {"neighbours_ang": "1 C at 1.695, 1 C at 1.730, 1 C at 1.739, 1 C at 1.754, 1 C at 1.770, 1 C at 1.842", "bader_charge_e": 0.81, "gap_on_a_mesh_that_misses_the_band_edges_eV": 1.59}}, {"height_ang": 4.01, "segregation_energy_eV": {"r2SCAN": 0.008}, "r2SCAN": {"neighbours_ang": "1 C at 1.673, 1 C at 1.717, 1 C at 1.743, 1 C at 1.794, 2 C at 1.885, 1 C at 1.893, 1 C at 2.013, 1 C at 2.022", "bader_charge_e": 0.81, "gap_on_a_mesh_that_misses_the_band_edges_eV": 1.75}}, {"height_ang": -4.12, "segregation_energy_eV": {"r2SCAN": 0.013}, "r2SCAN": {"neighbours_ang": "2 C at 1.707, 1 C at 1.728, 2 C at 1.780, 1 C at 1.823", "bader_charge_e": 0.8, "gap_on_a_mesh_that_misses_the_band_edges_eV": 1.64}}, {"height_ang": -8.12, "role": "the reference", "stands_at_eV": 0.0, "r2SCAN": {"neighbours_ang": "1 C at 1.673, 1 C at 1.719, 1 C at 1.742, 1 C at 1.795, 1 C at 1.883, 1 C at 1.888, 1 C at 1.894, 1 C at 2.012, 1 C at 2.023", "bader_charge_e": 0.81, "gap_on_a_mesh_that_misses_the_band_edges_eV": 1.74}}, {"height_ang": 8.24, "segregation_energy_eV": {"r2SCAN": 0.007}, "r2SCAN": {"neighbours_ang": "1 C at 1.704, 1 C at 1.712, 1 C at 1.727, 2 C at 1.780, 1 C at 1.820", "bader_charge_e": 0.8, "gap_on_a_mesh_that_misses_the_band_edges_eV": 1.64}}], "clean_fault_r2SCAN": {"energy_mJ_per_m2": 122, "expansion_along_the_normal_ang": 0.028, "volume_for_each_site_ang3": 5.65}, "perfect_crystal_r2SCAN": {"space_group": "Fd-3m (227)", "unstrained_cell_to_which_the_indices_refer": {"a_ang": 3.56, "b_ang": 3.56, "c_ang": 3.56, "alpha": 90.0, "beta": 90.0, "gamma": 90.0}, "bulk_modulus_at_fixed_shape_and_sites_GPa": 452, "unstrained_gap_eV": 4.36}, "structures_r2SCAN": {"about": "The atoms are those nearest the guest, in Å from it, with z along the fault's normal.", "cell_ang": [[7.551, -4.36, 0.0], [0.0, 8.72, 0.0], [0.0, 0.0, 37.051]], "at_a_height_of_0.0_ang": ["Cu 0.000 0.000 0.000", "C 1.349 0.779 -0.904", "C 1.349 0.779 0.904", "C 0.000 -1.559 -0.903", "C 0.000 -1.559 0.903", "C -1.350 0.779 -0.903", "C -1.350 0.779 0.903", "C -1.316 -0.760 -1.388", "C -1.316 -0.760 1.388", "C 0.000 1.519 -1.388", "C 0.000 1.519 1.388", "C 1.316 -0.760 -1.388", "C 1.316 -0.760 1.388"], "at_the_reference": ["Cu 0.000 0.000 0.000", "C -1.083 0.786 1.004", "C 0.335 0.002 -1.686", "C -1.024 0.752 -1.191", "C 0.335 -1.596 0.750", "C -1.066 -0.778 1.344", "C 0.309 -1.579 -0.988", "C 1.601 0.719 0.713", "C 0.269 1.502 1.312", "C 1.607 0.735 -0.986", "C 1.595 -0.790 1.233", "C -2.251 -0.021 -1.476", "C -2.251 -1.477 0.687", "C -2.212 -1.467 -0.896", "C -0.982 2.189 -1.470", "C -0.971 -2.228 -1.436"]}, "run_times": ["r²SCAN relaxation of the perfect crystal, in the DFT code (2 atoms): 6 s on 8 vCPUs (AMD EPYC).", "r²SCAN relaxation of a fault, with single points of it and of the perfect crystal, in the DFT code (36 atoms): 49 s on 16 vCPUs (AMD EPYC).", "a search of a guest's sites and forms on the learned potential PET-MAD (432 atoms): 698 s on 32 vCPUs (AMD EPYC).", "r²SCAN runs of the wide cell without a guest, in the DFT code, 2 runs (432 atoms): 65 to 302 s each on 16 vCPUs (AMD EPYC, AMD EPYC 9755).", "r²SCAN relaxation and single point of a guest at one site, in the DFT code, 16 runs (433 atoms): 676 to 2,473 s each on 16 vCPUs (AMD EPYC, Intel Xeon).", "HSE06 single points on r²SCAN's structures, in the DFT code (433 atoms): 4,268 s on 32 vCPUs (AMD EPYC 9755).", "PBEsol search for the perfect crystal's volume, in the DFT code (2 atoms): 3 s on 8 vCPUs (AMD EPYC).", "PBEsol single points on r²SCAN's structures, in the DFT code, 2 runs (433 atoms): 341 to 471 s each on 16 vCPUs (Intel Xeon 6975P-C)."]}